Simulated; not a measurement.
{"material": "P-4m2 InGaSb₂(100) [zincblende (110)] on Fd-3m MgSc₂S₄(110)", "family": "junctions of semiconductors and insulators", "design": {"substrate": "MgSc2S4", "film": "InGaSb2", "fit": 1}, "method": "One abrupt interface between two stoichiometric slabs in vacuum, at 0 K, with the film strained to the substrate. Indices are on the axes of each space group's standard setting. Each crystal was relaxed beforehand in r²SCAN+rVV10 in VASP. The learned potential PET-MAD ranked its faces and endings, and with D3 chose the arrangement, and but for magnetic metals and some other magnets set the film's thinning and inner displacements and each slab's far face, which DFT holds as they are. r²SCAN+rVV10 in our DFT code (PAW, 480 eV, dipole correction) relaxed up to 6 Å on each side of the interface, and the same atoms of each slab alone, for up to three pairs of endings. The values are those of the pair with the highest work of separation less the cost of its two cuts, which is the potential's less what the bare slabs gain in DFT. Band edges are those of the unstrained bulk crystals in HSE06, plus any spin–orbit shift, lined up by the atoms' potentials in each slab's middle, and followed to the interface along any field there. The spin–orbit shifts of InGaSb₂ are HSE06's own, on that build. They're how far the whole zone's edges move, against the mean potential, when the coupling is turned on.", "check_against_measurements": {"summary": "The valence offsets were compared with published measurements on 103 pairs, whatever face was measured, and the conduction offsets on 40, many of them derived from measured gaps. They were 0.91 and 0.93 eV off (root mean square). Half of the valence offsets were within 0.38 eV, but 19 missed by over 1 eV, and the worst by 3.9 eV. Sorted afterwards, those with a face that is said to be made neutral by a partly filled plane, or with a warning of a field, did no better than predicting no change, and those with a gap of over 6 eV were about 1.2 eV off. The work and the dipole are unchecked. About a fifth of the library was added after this comparison: most of its magnets, ordered alloys and semimetals, every crystal of over 24 atoms, and those with Pr, Nd or a noble gas.", "properties": {"valence offset": {"bar": "missed, with a mean error in a change of 0.92 eV, against a bar of 0.35 and 1.76 for predicting no change", "least_change_taken_as_resolved": "0.95 eV"}, "conduction offset": {"bar": "missed, with a mean error in a change of 0.70 eV, against a bar of 0.35 and 1.42 for predicting no change", "least_change_taken_as_resolved": "0.95 eV"}}}, "known_limit": "Our DFT code often warns that a k-mesh, which is shifted off Γ, lacks the crystal's symmetry. For 107 bulk crystals with that warning, the HSE06 gaps were within 0.1 eV of VASP's. Its effect on the slabs is untested.", "warnings": ["Under this face, InGaSb₂'s ordered cell has planes with unlike shares of In and Ga, where a random alloy's are alike. So its bare levels and the values belong to this ordering and ending, and needn't be the alloy's.", "InGaSb₂ is a small ordered cell, which stands for a crystal whose mixed atoms are usually disordered. Its gap and band edges may differ from a random one's by a few tenths of an eV.", "Nothing tests how far the two crystals would react in time, or whether this interface could be grown. Other faces, endings or oxygen contents can give very different values."], "caution": "Some of these results are doubtful; see the notes after them.", "substrate": {"formula": "MgSc2S4", "space_group": "Fd-3m", "lattice_lengths_A": [10.634, 10.634, 10.634], "face": "(110)", "cells_in_the_ending": 1, "outer_planes_before_relaxing": "ScS₂, Mg₂Sc₂S₄ at 2.0 Å (the cut goes through a plane of Sc₂S₄, and leaves it partly filled, with ScS₂)", "on_the_relaxed_bare_face": "each element's outermost atom lies at a depth of 0.0 Å for S, 0.4 Å for Sc and 1.6 Å for Mg", "hse06_gap_eV": 2.61, "r2scan_rvv10_gap_without_spin_orbit_coupling_eV": 1.96, "spin_orbit_coupling_included": false, "bare_ionisation_energy_eV": 6.31, "bare_electron_affinity_eV": 3.71}, "film": {"formula": "InGaSb2", "space_group": "P-4m2", "lattice_lengths_A": [4.445, 4.445, 6.388], "face": "(100)", "cells_in_the_ending": 1, "outer_planes_before_relaxing": "GaSb, InSb at 2.2 Å", "on_the_relaxed_bare_face": "each element's outermost atom lies at a depth of 0.0 Å for Sb, 0.9 Å for Ga and 2.5 Å for In", "note": "The lattice lengths are the unstrained crystal's, and the bare levels the strained film's.", "hse06_gap_eV": 0.08, "r2scan_rvv10_gap_without_spin_orbit_coupling_eV": 0.06, "spin_orbit_coupling_included": true, "bare_ionisation_energy_eV": 4.47, "bare_electron_affinity_eV": 4.39}, "fit": "3 cells of InGaSb₂(100) on 1 of MgSc₂S₄(110), with [011] along [1-10], in 80.0 Å² and 130 atoms; the film is strained by −2.3% and −3.9% in the plane and +2.6% along its normal", "values": {"valence_offset_eV": 2.57, "conduction_offset_eV": 0.05, "work_of_separation_J_per_m2": 0.67, "shortest_distance_across_A": 2.32, "interface_dipole_eV": 0.73, "alignment": "between types I and II, as the two conduction edges are nearly level"}, "standard_errors": {"valence_offset_eV": 0.2, "conduction_offset_eV": 0.2, "interface_dipole_eV": 0.2}, "definitions": {"valence_offset_eV": "The film's valence edge less the substrate's.", "conduction_offset_eV": "The film's conduction edge less the substrate's.", "work_of_separation_J_per_m2": "The energy to part the interface into two relaxed slabs, with the film still strained.", "shortest_distance_across_A": "The shortest distance between an atom of the substrate and one of the film.", "interface_dipole_eV": "How far joining raises the film's levels against the substrate's, from where a common vacuum level puts them.", "standard_errors": "Rough allowances for tied endings, a field in a slab, charge in r²SCAN's bands or a semimetal's gap on the k-mesh. They aren't statistical, and leave out the method's own error."}, "search": ["the learned potential PET-MAD, with D3's dispersion, relaxed 32 placings of 2 pairs of endings, and has a work of separation of 0.70 J/m² for this one", "MgSc₂S₄ ends, before relaxing and in one cell of its face, in ScS₂, Mg₂Sc₂S₄ at 2.0 Å (the cut goes through a plane of Sc₂S₄, and leaves it partly filled, with ScS₂)", "InGaSb₂ ends, before relaxing and in one cell of its face, in GaSb, InSb at 2.2 Å", "InGaSb₂'s indices are on its ordered cell's axes, and its (100) is the (110) face of its parent zincblende"], "other_endings": ["in the same DFT with InGaSb₂ ending in InSb, GaSb at 2.2 Å, which ranks 0.07 J/m² behind: valence offset +2.03 eV, conduction offset −0.50 eV, dipole +0.01 eV and work of separation 0.60 J/m², with a bare ionisation energy of 4.30 eV for InGaSb₂ and In–S nearest across (its joined cell's furthest atom, of S, moved 1.60 Å; less sure, for a rearranged joined cell and a rearranged bare slab)"], "bonding": "shortest distance across 2.32 Å (Ga–S, the film's atom first); contacts within 1.17 times their covalent radii and 0.7 Å of both atoms' shortest: Ga–S 2.5 per nm² at 2.32–2.46 Å, Sb–Sc 2.5 per nm² at 2.88–3.24 Å", "structure": {"cell_A": [[7.52, 0.0, 0.0], [0.0, 10.634, 0.0], [0.0, 0.0, 56.0]], "symbols": "S Sc S Mg Mg Sc Sc S S S S S S Sc Sc S S Mg Mg Sc Sc S S S S S S Sc Sc S S Mg Mg Sc Sc S S S S S S Sc Sc S S Mg Mg Sc Sc S S S S S S Sc Sc S S Mg Mg Sc Sc S S S S S Sc S In Sb Ga Sb In Sb Ga Sb In Sb Ga Sb In Sb Ga Sb In Sb Ga Sb In Sb Ga Sb In Sb Ga Sb In Sb Ga Sb In Sb Ga Sb In Sb Ga Sb In Sb Ga Sb In Sb Ga Sb In Sb Ga Sb In Sb Ga Sb In Sb Ga Sb", "substrate_atoms": 70, "positions_from_the_learned_potential_A": [[3.78, 6.37, 7.37], [3.76, 4.11, 7.89], [3.76, 1.55, 7.7], [3.76, 7.93, 9.2], [7.52, 5.18, 9.77], [2.06, 1.17, 9.54], [5.46, 1.18, 9.54], [5.6, 3.83, 9.5], [5.71, 9.4, 9.45], [1.92, 3.83, 9.5], [1.8, 9.39, 9.44], [3.76, 1.48, 11.32], [0.0, 1.29, 11.1], [0.0, 9.35, 11.21], [3.76, 4.07, 11.4], [3.76, 6.58, 11.42], [7.52, 6.78, 11.46], [0.0, 2.66, 13.21], [3.76, 0.0, 13.21], [5.64, 6.65, 13.21], [1.88, 6.65, 13.21], [1.77, 9.23, 13.21], [1.99, 4.07, 13.21], [5.75, 9.23, 13.21], [5.53, 4.07, 13.21], [0.0, 6.72, 14.97], [3.76, 6.57, 14.97], [3.76, 3.99, 15.09], [0.0, 9.3, 15.09], [0.0, 1.25, 15.2], [3.76, 1.41, 15.2], [3.76, 7.98, 16.97], [0.0, 5.32, 16.97], [1.88, 1.33, 16.97], [5.64, 1.33, 16.97], [5.53, 3.91, 16.97], [5.75, 9.38, 16.97], [1.99, 3.91, 16.97], [1.77, 9.38, 16.97], [3.76, 1.41, 18.73], [0.0, 1.25, 18.73], [0.0, 9.3, 18.85], [3.76, 3.99, 18.85], [3.76, 6.57, 18.96], [0.0, 6.72, 18.96], [0.04, 2.58, 20.77], [3.73, 10.57, 20.57], [5.65, 6.61, 20.72], [1.88, 6.62, 20.72], [1.73, 9.2, 20.78], [2.01, 4.03, 20.66], [5.69, 9.17, 20.89], [5.59, 4.03, 20.66], [7.51, 6.68, 22.53], [3.76, 6.49, 22.5], [3.84, 3.91, 22.46], [7.51, 9.24, 22.82], [7.44, 1.19, 22.82], [3.94, 1.25, 22.66], [3.99, 8.79, 23.33], [0.0, 5.21, 24.48], [2.03, 1.16, 24.22], [5.65, 1.25, 24.64], [5.4, 3.89, 24.51], [5.83, 9.4, 24.74], [1.85, 3.67, 23.96], [1.91, 9.36, 24.4], [3.57, 1.61, 26.25], [3.24, 4.09, 25.93], [1.24, 5.58, 26.57], [5.78, 0.63, 47.89], [3.29, 1.53, 48.63], [2.45, 0.92, 46.17], [7.49, 1.83, 46.09], [6.16, 0.9, 43.83], [3.52, 1.69, 43.83], [2.39, 0.89, 41.55], [7.46, 1.81, 41.55], [6.16, 0.9, 39.27], [3.52, 1.69, 39.27], [2.39, 0.89, 36.99], [7.46, 1.81, 36.99], [6.16, 0.9, 34.72], [3.52, 1.69, 34.71], [2.37, 0.88, 32.44], [7.4, 1.75, 32.34], [6.17, 0.97, 29.86], [3.5, 1.68, 30.19], [2.25, 0.67, 28.06], [7.37, 1.76, 27.41], [0.77, 7.72, 47.89], [5.8, 8.62, 48.63], [4.95, 8.01, 46.17], [2.48, 8.92, 46.09], [1.14, 7.99, 43.83], [6.02, 8.78, 43.83], [4.9, 7.98, 41.55], [2.44, 8.9, 41.55], [1.14, 7.99, 39.27], [6.02, 8.78, 39.27], [4.9, 7.98, 36.99], [2.44, 8.9, 36.99], [1.14, 7.99, 34.72], [6.02, 8.78, 34.71], [4.88, 7.99, 32.46], [2.42, 8.88, 32.42], [1.23, 7.95, 30.04], [6.11, 8.84, 30.27], [4.52, 7.85, 28.47], [2.26, 8.72, 27.56], [3.27, 4.17, 47.89], [0.79, 5.07, 48.63], [7.46, 4.47, 46.17], [4.99, 5.38, 46.09], [3.65, 4.44, 43.83], [1.01, 5.23, 43.83], [7.4, 4.44, 41.55], [4.95, 5.36, 41.55], [3.65, 4.44, 39.27], [1.01, 5.23, 39.27], [7.4, 4.44, 36.99], [4.95, 5.36, 36.99], [3.65, 4.44, 34.72], [1.01, 5.23, 34.71], [7.39, 4.36, 32.5], [4.96, 5.35, 32.45], [3.68, 4.46, 30.12], [1.01, 5.19, 30.31], [7.47, 4.35, 28.04], [5.02, 5.37, 27.85]], "relaxed_positions_A": [[3.78, 6.37, 7.37], [3.76, 4.11, 7.89], [3.76, 1.55, 7.7], [3.76, 7.93, 9.2], [7.52, 5.18, 9.77], [2.06, 1.17, 9.54], [5.46, 1.18, 9.54], [5.6, 3.83, 9.5], [5.71, 9.4, 9.45], [1.92, 3.83, 9.5], [1.8, 9.39, 9.44], [3.76, 1.48, 11.32], [0.0, 1.29, 11.1], [0.0, 9.35, 11.21], [3.76, 4.07, 11.4], [3.76, 6.58, 11.42], [7.52, 6.78, 11.46], [0.0, 2.66, 13.21], [3.76, 0.0, 13.21], [5.64, 6.65, 13.21], [1.88, 6.65, 13.21], [1.77, 9.23, 13.21], [1.99, 4.07, 13.21], [5.75, 9.23, 13.21], [5.53, 4.07, 13.21], [0.0, 6.72, 14.97], [3.76, 6.57, 14.97], [3.76, 3.99, 15.09], [0.0, 9.3, 15.09], [0.0, 1.25, 15.2], [3.76, 1.41, 15.2], [3.76, 7.98, 16.97], [0.0, 5.32, 16.97], [1.88, 1.33, 16.97], [5.64, 1.33, 16.97], [5.53, 3.91, 16.97], [5.75, 9.38, 16.97], [1.99, 3.91, 16.97], [1.77, 9.38, 16.97], [3.76, 1.41, 18.73], [0.0, 1.25, 18.73], [0.0, 9.3, 18.85], [3.76, 3.99, 18.85], [3.76, 6.57, 18.96], [0.0, 6.72, 18.96], [0.04, 2.59, 20.8], [3.73, 10.58, 20.6], [5.65, 6.61, 20.73], [1.87, 6.62, 20.74], [1.73, 9.2, 20.76], [2.0, 4.03, 20.64], [5.71, 9.18, 20.85], [5.58, 4.03, 20.65], [7.51, 6.67, 22.53], [3.76, 6.48, 22.49], [3.84, 3.88, 22.49], [7.51, 9.25, 22.81], [7.43, 1.19, 22.83], [3.93, 1.26, 22.68], [4.0, 8.71, 23.45], [0.01, 5.22, 24.53], [2.02, 1.16, 24.26], [5.65, 1.26, 24.68], [5.41, 3.9, 24.5], [5.86, 9.4, 24.75], [1.84, 3.67, 23.96], [1.9, 9.36, 24.38], [3.59, 1.6, 26.27], [3.25, 4.07, 25.97], [1.29, 5.58, 26.58], [5.8, 0.62, 47.88], [3.32, 1.52, 48.63], [2.47, 0.92, 46.16], [7.52, 1.83, 46.09], [6.18, 0.89, 43.83], [3.54, 1.68, 43.82], [2.41, 0.89, 41.54], [7.48, 1.81, 41.55], [6.18, 0.89, 39.27], [3.54, 1.68, 39.26], [2.41, 0.89, 36.98], [7.48, 1.81, 36.99], [6.18, 0.89, 34.71], [3.54, 1.68, 34.7], [2.38, 0.88, 32.45], [7.41, 1.76, 32.32], [6.18, 0.97, 29.85], [3.51, 1.7, 30.18], [2.22, 0.67, 28.1], [7.38, 1.77, 27.37], [0.79, 7.71, 47.88], [5.82, 8.61, 48.63], [4.98, 8.01, 46.16], [2.5, 8.92, 46.09], [1.17, 7.98, 43.83], [6.05, 8.77, 43.82], [4.92, 7.98, 41.54], [2.47, 8.9, 41.55], [1.17, 7.98, 39.27], [6.05, 8.77, 39.26], [4.92, 7.98, 36.98], [2.47, 8.9, 36.99], [1.17, 7.98, 34.71], [6.05, 8.77, 34.7], [4.9, 8.0, 32.47], [2.43, 8.89, 32.4], [1.23, 7.92, 30.06], [6.13, 8.85, 30.27], [4.5, 7.89, 28.48], [2.23, 8.72, 27.57], [3.3, 4.17, 47.88], [0.81, 5.07, 48.63], [7.48, 4.46, 46.16], [5.01, 5.37, 46.09], [3.67, 4.44, 43.83], [1.03, 5.23, 43.82], [7.43, 4.43, 41.54], [4.97, 5.36, 41.55], [3.67, 4.44, 39.27], [1.03, 5.23, 39.26], [7.43, 4.43, 36.98], [4.97, 5.36, 36.99], [3.67, 4.44, 34.71], [1.03, 5.23, 34.7], [7.4, 4.37, 32.5], [4.97, 5.36, 32.43], [3.71, 4.47, 30.1], [1.03, 5.17, 30.3], [7.47, 4.37, 28.05], [5.02, 5.42, 27.8]], "largest_force_eV_per_A": 0.05}, "notes_on_the_results": {"warnings": ["MgSc₂S₄'s bare levels, and so the dipole, are those of its partly filled plane, and may be far from a real surface's. So may the line-up, where the crystals hardly bond.", "Spin–orbit coupling may close or invert InGaSb₂'s gap, so its edges may be out by a few tenths of an eV.", "In r²SCAN's narrower gaps the two crystals' bands overlap, so charge that passes between them may make the offsets too small.", "The joined cell has rearranged, moving an atom of S in MgSc₂S₄ by 2.7 Å, and another search could end elsewhere.", "Alone, the slab of MgSc₂S₄ has rearranged, moving an atom of S by 1.5 Å. Its bare levels are that slab's, and the work is measured against it.", "The comparison with measurements had no search of the whole zone, and took every spin–orbit shift from r²SCAN, so it doesn't test how the edges of InGaSb₂ are found here."]}, "run_times": ["structure search with the learned potential PET-MAD and D3 (130 atoms): 455 s on 16 vCPUs (AMD EPYC).", "r²SCAN+rVV10 potentials and edges of a bulk crystal in our DFT code, 2 runs (4 to 14 atoms): 4 to 10 s each on 16 vCPUs (AMD EPYC).", "HSE06 band edges of a bulk crystal in our DFT code, 2 runs (4 to 14 atoms): 6 to 12 s each on 16 vCPUs (AMD EPYC).", "r²SCAN+rVV10 relaxation of a slab in our DFT code, 5 runs (60 to 130 atoms): 40 to 366 s each on 16 vCPUs (AMD EPYC, Intel Xeon).", "r²SCAN+rVV10 single point of a slab in our DFT code, 5 runs (60 to 130 atoms): 38 to 157 s each on 16 vCPUs (AMD EPYC, Intel Xeon).", "HSE06 band edges of MgSc₂S₄, at listed points and over the zone, in our DFT code (14 atoms): 20 s on 16 vCPUs (Intel Xeon).", "HSE06 band edges of InGaSb₂, at listed points and over the zone, in our DFT code (4 atoms): 8 s on 16 vCPUs (AMD EPYC).", "HSE06 band edges of InGaSb₂ over the zone, without and with spin–orbit coupling, each started from r²SCAN, in our DFT code (4 atoms): 70 s on 16 vCPUs (Intel Xeon)."]}